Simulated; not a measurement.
{"formula": "Sr2CaSb2", "space_group": "P-3m1", "property": "infrared spectrum", "method": {"name": "r²SCAN+rVV10, from the harmonic vibrations at Γ and the Born charges, with the response to a field in r²SCAN", "program": "dft", "known_error": "In our tests of r²SCAN on 200 measured infrared and Raman lines of 41 crystals, half of the frequencies were within 1.6% and nine in ten within 7%, soft ones worst, but no intensity was compared with a measurement."}, "notes": ["By symmetry, the optical modes are 2A1g + 2Eg, seen in Raman spectra alone; and 2A2u + 2Eu, seen in infrared spectra alone.", "Only a few kinds of bond are examined in naming a mode's motion, so it may also stretch others.", "The lines are at their harmonic, transverse frequencies. Stability away from Γ wasn't calculated. Intensities are areas, averaged over directions and for a mole of the formula as it's written. A relative one has the largest as 100, and is null where symmetry forbids the line. Brackets give the direction of the field that is absorbed. Only the main shares of the kinetic energy are given.", "The values leave out spin–orbit coupling.", "The remaining notes are on the crystal's structure and ground state.", "Without spin–orbit coupling, a narrow gap in r²SCAN+rVV10 of a compound of Sb, Te, Hg or Tl can be too wide as well as too narrow."], "structure": {"cell": {"a": 5.47, "c": 7.009}, "sites": [["Sr", "2d", "1/3", "2/3", 0.3087], ["Ca", "1a", 0, 0, 0], ["Sb", "2d", "1/3", "2/3", 0.794]], "relaxed_in": "r²SCAN+rVV10", "starting_structure": "a guess, made by putting other elements into another crystal's structure, and relaxing or resizing it with learned potentials"}, "values": {"infrared_active_lines": 4, "strongest_line_cm-1": 124, "its_intensity_km_per_mol": 700, "total_intensity_km_per_mol": 1156, "highest_polar_longitudinal_frequency_cm-1": 177, "lines": [{"frequency_cm-1": 72, "symmetry": "Eg", "relative_intensity": null, "raman_active": true, "kinetic_energy": "Sb 60%, Sr 40%"}, {"frequency_cm-1": 85, "symmetry": "A1g", "relative_intensity": null, "raman_active": true, "kinetic_energy": "Sb 57%, Sr 43%"}, {"frequency_cm-1": 105, "symmetry": "A2u (∥ c)", "relative_intensity": 38, "raman_active": false, "kinetic_energy": "Sr 55%, Sb 44%", "motion": "stretches Sr–Sb"}, {"frequency_cm-1": 116, "symmetry": "A1g", "relative_intensity": null, "raman_active": true, "kinetic_energy": "Sr 57%, Sb 43%", "motion": "stretches Sr–Sb"}, {"frequency_cm-1": 124, "symmetry": "Eu (⊥ c)", "relative_intensity": 100, "raman_active": false, "kinetic_energy": "Ca 83%, Sb 17%"}, {"frequency_cm-1": 144, "symmetry": "Eu (⊥ c)", "relative_intensity": 25, "raman_active": false, "kinetic_energy": "Sr 62%, Sb 30%", "motion": "stretches Sr–Sb"}, {"frequency_cm-1": 146, "symmetry": "A2u (∥ c)", "relative_intensity": 2, "raman_active": false, "kinetic_energy": "Ca 90%"}, {"frequency_cm-1": 147, "symmetry": "Eg", "relative_intensity": null, "raman_active": true, "kinetic_energy": "Sr 60%, Sb 40%", "motion": "stretches Sr–Sb"}]}, "ground_state": {"method": "r²SCAN+rVV10", "program": "dft", "energy_above_hull_meV_per_atom": 70, "magnetic_order": "none"}, "notes_on_the_results": {"notes": ["The Born charges, as means over directions and each element's atoms, are 1.96 for Sr, 2.26 for Ca and −3.09 for Sb. A line's dipole needn't follow from the mean Born charges, since their principal values run from 0.96 to 2.92 for Ca."]}, "run_times": {"this_property": ["r²SCAN+rVV10 finite-difference Γ-point phonons with their ground state (5 atoms, 144 k-points): 35 s on 16 vCPUs (Intel Xeon).", "r²SCAN DFPT permittivity and Born charges with their ground state (5 atoms, 144 k-points, 486-point k-mesh for the density and further k-points of its own for the field's response): 14 s on 16 vCPUs (AMD EPYC).", "Together these used 13 vCPU-minutes."]}}